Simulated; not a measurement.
{"reaction": "SiF4 + AlI3 → SiF3I + AlFI2", "what": "Exchange of ligands in the gas: F on Si changes places with I on the Al of AlI3.", "about": "One reaction of two uncharged molecules in the gas. The first is a precursor for atomic layer or chemical vapour deposition, a fragment of one or the product of its earlier exchanges, and the other a co-reactant, etchant, by-product or radical that it may meet. Such reactions run where doses overlap, and are only analogues of those on a surface. The reaction was listed by rule, so the same pair may react faster in another way, and its molecules may never have been made. Each is taken as a monomer, though some, such as BH3 and many of Al's, dimerise. Formulas show which atoms are joined, and no multiple bonds.", "method": {"program": "PySCF 2.15.1, in Gaussian basis sets with density fitting. Elements beyond Kr have scalar-relativistic core potentials, and lighter ones no relativity.", "search": "The learned potential OrbMol-v2 searched each molecule's shapes, conformers and spins. It sought the path from random guesses with the bonds half made, and by drawing the free molecules together, and followed each saddle down on both sides. Isomers of one complex are taken to interconvert freely.", "structures": "The lowest few forms of each molecule and the lowest path's saddles were relaxed in ωB97X-D3(BJ), in def2-TZVP with def2-SVP on C and H. So were that path's intermediates, and the reactants' complex and the deepest one where the potential binds them by over 34 kJ/mol, in one whole spin. That functional also gave the harmonic vibrations (by finite differences), the dipoles, the Mayer bond orders and the Hirshfeld charges, whose free atoms are spherical, spin-restricted Hartree–Fock ones.", "energies": "Single points on those structures in def2-TZVPD, with no counterpoise correction. ωB97M-V is the main method, and each molecule has the spin that is lowest in it. Open shells are unrestricted, and so is a singlet saddle, pair's complex or molecule with a partly filled d shell, where ωB97X-D3(BJ) finds that lower. Those states were tested for stability only in that functional, from which the others start. The d⁰ molecules of Cr, Ru and Os were tested too, unless a doubt says otherwise, but are taken as open shells only where all four functionals prefer that by 8 kJ/mol or more, since exact exchange favours it. Other singlet molecules are restricted and untested. r²SCAN has no exact exchange, and usually puts barriers too low. Spin–orbit coupling is left out, but for the levels of free O, OH and halogen atoms, which are from separate first-order PBE0 runs in our DFT code.", "CCSD(T)": "On restricted Hartree–Fock orbitals with a frozen core, in def2-TZVPP, plus MP2's change on going to def2-QZVPP. It isn't extrapolated to a complete basis. Transition metals' outer s and p shells, and the d shells of Ga to Br and In to I, are correlated in these valence bases with no counterpoise correction, which overbinds their saddles and complexes (by up to 26 kJ/mol, or 39%, in a few tests in MP2).", "thermal_terms": "Ideal gases at 1 bar, of rigid rotors with unscaled harmonic vibrations, each in one conformer. The entropy of modes under about 100 cm⁻¹ is damped by Grimme's formula. All the methods share these terms.", "rates": "Transition-state theory from the free reactants over each saddle, with Eckart's tunnelling. That is in series with their meeting, as hard spheres 5 Å across, and with the products' parting, by detailed balance with such a meeting (or for a single product, with its falling apart at kT/h). They're forward rates, in the limit of high pressure, with any complex in a steady state. An error of 10 kJ/mol changes one eightfold at 300 °C. The shared entropies' error can be tenfold too, and isn't in the spread."}, "known_errors": ["Against measurements on small molecules, ωB97M-V missed three of our five marks. Its reaction enthalpies are off by 7 kJ/mol on average (8%) in 27 cases with no transition metal, which passed, and by 20 (24%) in 14 with one, which missed. Its 16 rates of abstraction are off threefold on average, which passed. Its 12 other rates are off twentyfold, and their changes between like cases by 106%, which missed. The worst are its only two of transition metals: Ti(NMe2)4 with NH3 is ten million times too slow, for no known reason, and Fe(CO)4 with H2, which changes spin, 20,000 times too fast. Its 20 activation energies are off by 7 kJ/mol (42%), which missed. In that order CCSD(T), which lacks that Ti case, is off by 6%, 16%, elevenfold, eightfold and 21%. Four more cases have no calculated rate. Nearly all the rates are of silanes and germanes, and none is of Mo, W, Ru, Rh or Ir, nor of an exchange between centres, a silylation, an addition to an oxo or a transfer of O.", "In 47 random cases with a rate, most of them small, a separate search from other random starts gave one over ten times higher in 1 (2%), by 300,000 times, and over ten times lower in 2.", "DFT refines only the potential's lowest saddle for a stage, unless that fails. "], "molecules": {"SiF4": {"spin": "singlet", "reacting_bonds": ["Si–F 1.57 Å, order 1.20"], "charges_e": ["Si +0.69"], "dipole_D": 0.0, "symmetry_number": 12}, "AlI3": {"spin": "singlet", "reacting_bonds": ["Al–I 2.43 Å, order 1.29"], "charges_e": ["Al +0.35"], "dipole_D": 0.01, "symmetry_number": 6}, "SiF3I": {"spin": "singlet", "reacting_bonds": ["Si–I 2.37 Å, order 1.26"], "charges_e": ["Si +0.53"], "dipole_D": 1.22, "symmetry_number": 3}, "AlFI2": {"spin": "singlet", "reacting_bonds": ["Al–F 1.64 Å, order 1.14"], "charges_e": ["Al +0.50"], "dipole_D": 0.93, "symmetry_number": 2}}, "reaction_enthalpy_at_298_K_kJ_mol": {"ωB97M-V": 44.5, "PW6B95-D3(BJ)": 49.0, "PBE0-D3(BJ)": 48.7, "r²SCAN-D4": 45.6, "CCSD(T)": 53.0, "range": "8.5 kJ/mol, 18% of their mean size", "signs": "agree"}, "of_which_zero_point_kJ_mol": -1.7, "reaction_entropy_at_298_K_J_mol_K": 27.1, "ωB97M-V_reaction_free_energy_at_1_bar_kJ_mol": {"100 °C": 34.1, "200 °C": 30.8, "300 °C": 27.4, "400 °C": 24.0}, "paths": [{"whole_spin": "singlet", "tries": 192, "path": "The lowest found. A lower one may exist.", "stages": [{"saddle_between": "the reactants' complex and the products' complex, by descents in DFT", "imaginary_mode_cm-1": "82i", "enthalpy_over_the_free_reactants_at_298_K_kJ_mol": {"ωB97M-V": 37.6, "PW6B95-D3(BJ)": 34.9, "PBE0-D3(BJ)": 38.4, "r²SCAN-D4": 36.9, "CCSD(T)": 52.0, "range": "17.1 kJ/mol, 43% of their mean size", "signs": "agree"}, "of_which_zero_point_kJ_mol": 1.3, "entropy_at_298_K_J_mol_K": -162.3, "parting": ["Si–F 1.77 Å, order 0.69", "Al–I 2.55 Å, order 0.81"], "forming": ["Si–I 2.71 Å, order 0.68", "Al–F 1.84 Å, order 0.55"], "charge_on_the_first_reactants_atoms_e": -0.1, "structure_Å": "F 0.00 0.00 0.00; Si 1.25 0.41 0.88; F 0.65 -0.73 2.10; F 1.42 1.89 0.33; F 2.53 -0.41 0.46; Al 1.17 -0.70 3.87; I -0.82 -0.49 5.25; I 2.81 -2.46 4.22; I 2.18 1.54 3.17"}], "lowest_complexes_found": [{"what": "the products' complex", "enthalpy_over_the_free_reactants_at_298_K_kJ_mol": {"ωB97M-V": 5.5, "PW6B95-D3(BJ)": 9.9, "PBE0-D3(BJ)": 14.2, "r²SCAN-D4": 8.7, "range": "8.7 kJ/mol, 91% of their mean size", "signs": "agree"}, "entropy_at_298_K_J_mol_K": -136.4, "parting": ["Si–F 3.01 Å, order 0.04", "Al–I 4.11 Å, order 0.00"], "forming": ["Si–I 2.34 Å, order 1.35", "Al–F 1.66 Å, order 1.05"], "other_bonds_between_the_two": ["F–Al 2.02 Å, order 0.34"], "charge_on_the_first_reactants_atoms_e": -0.15}]}], "rates": {"°C": [100, 200, 300, 400], "log10_rate_constant_cm3_per_molecule_and_s": {"ωB97M-V": [-20.2, -19.0, -18.2, -17.6], "PW6B95-D3(BJ)": [-19.9, -18.7, -17.9, -17.4], "PBE0-D3(BJ)": [-20.4, -19.1, -18.3, -17.7], "r²SCAN-D4": [-20.2, -18.9, -18.1, -17.5], "CCSD(T)": [-22.3, -20.6, -19.5, -18.7], "range": [2.4, 1.9, 1.6, 1.3]}, "ωB97M-V_log10_chance_per_collision": [-10.6, -9.5, -8.7, -8.1], "ωB97M-V_limited_at_300_°C_by": "a saddle", "ωB97M-V_tunnelling_factor_at_the_highest_saddle": [1.0, 1.0, 1.0, 1.0]}, "run_times": ["search over shapes, conformers and spins, with the learned potential OrbMol-v2, 4 runs (4 to 5 atoms): 13 to 19 s each on 4 vCPUs (AMD EPYC).", "ωB97X-D3(BJ) relaxations and vibrations, and single points in four functionals, in PySCF, 4 runs (4 to 5 atoms): 58 to 127 s each on 8 vCPUs (AMD EPYC).", "search for a reaction's path, with the learned potential OrbMol-v2, 2 runs (9 atoms): 192 to 499 s each on 16 vCPUs (AMD EPYC).", "ωB97X-D3(BJ) saddle search and vibrations, and single points in four functionals, in PySCF (9 atoms): 2,233 s on 16 vCPUs (AMD EPYC).", "ωB97X-D3(BJ) relaxation of a complex, its vibrations, and single points in four functionals, in PySCF (9 atoms): 927 s on 16 vCPUs (AMD EPYC).", "CCSD(T) in a triple-zeta basis, and MP2 in that and a quadruple-zeta one, in PySCF (9 atoms): 3,694 s on 32 vCPUs (AMD EPYC).", "CCSD(T) in a triple-zeta basis, and MP2 in that and a quadruple-zeta one, in PySCF, 4 runs (4 to 5 atoms): 86 to 289 s each on 8 vCPUs (AMD EPYC)."]}